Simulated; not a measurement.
{"material": "F-43m InSb(110) on P4₂/mnm TiO₂(110)", "family": "junctions of semiconductors and insulators", "design": {"substrate": "TiO2", "film": "InSb", "fit": 1}, "method": "One abrupt interface between two stoichiometric slabs in vacuum, at 0 K, with the film strained to the substrate. Indices are on the axes of each space group's standard setting. Each crystal was relaxed beforehand in r²SCAN+rVV10 in VASP. The learned potential PET-MAD ranked its faces and endings, and with D3 chose the arrangement, and but for magnetic metals and some other magnets set the film's thinning and inner displacements and each slab's far face, which DFT holds as they are. r²SCAN+rVV10 in our DFT code (PAW, 480 eV, dipole correction) relaxed up to 6 Å on each side of the interface, and the same atoms of each slab alone, for up to three pairs of endings. The values are those of the pair with the highest work of separation less the cost of its two cuts, which is the potential's. Band edges are those of the unstrained bulk crystals in HSE06, plus any spin–orbit shift, lined up by the atoms' potentials in each slab's middle, and followed to the interface along any field there. The spin–orbit shifts of InSb are HSE06's own, on that build. They're how far the whole zone's edges move, against the mean potential, when the coupling is turned on.", "check_against_measurements": {"summary": "The valence offsets were compared with published measurements on 103 pairs, whatever face was measured, and the conduction offsets on 40, many of them derived from measured gaps. They were 0.91 and 0.93 eV off (root mean square). Half of the valence offsets were within 0.38 eV, but 19 missed by over 1 eV, and the worst by 3.9 eV. Sorted afterwards, those with a face that is said to be made neutral by a partly filled plane, or with a warning of a field, did no better than predicting no change, and those with a gap of over 6 eV were about 1.2 eV off. The work and the dipole are unchecked. About a fifth of the library was added after this comparison: most of its magnets, ordered alloys and semimetals, every crystal of over 24 atoms, and those with Pr, Nd or a noble gas.", "properties": {"valence offset": {"bar": "missed, with a mean error in a change of 0.92 eV, against a bar of 0.35 and 1.76 for predicting no change", "least_change_taken_as_resolved": "0.95 eV"}, "conduction offset": {"bar": "missed, with a mean error in a change of 0.70 eV, against a bar of 0.35 and 1.42 for predicting no change", "least_change_taken_as_resolved": "0.95 eV"}}}, "known_limit": "Our DFT code often warns that a k-mesh, which is shifted off Γ, lacks the crystal's symmetry. For 107 bulk crystals with that warning, the HSE06 gaps were within 0.1 eV of VASP's. Its effect on the slabs is untested.", "warnings": ["Nothing tests how far the two crystals would react in time, or whether this interface could be grown. Other faces, endings or oxygen contents can give very different values."], "caution": "Some of these results are doubtful; see the notes after them.", "substrate": {"formula": "TiO2", "space_group": "P4_2/mnm", "lattice_lengths_A": [4.587, 4.587, 2.957], "face": "(110)", "cells_in_the_ending": 1, "outer_planes_before_relaxing": "O, Ti₂O₂ at 1.3 Å, O at 2.5 Å", "on_the_relaxed_bare_face": "each element's outermost atom lies at a depth of 0.0 Å for O and 1.1 Å for Ti", "hse06_gap_eV": 3.37, "r2scan_rvv10_gap_without_spin_orbit_coupling_eV": 2.21, "spin_orbit_coupling_included": false, "bare_ionisation_energy_eV": 8.07, "bare_electron_affinity_eV": 4.69}, "film": {"formula": "InSb", "space_group": "F-43m", "lattice_lengths_A": [6.528, 6.528, 6.528], "face": "(110)", "cells_in_the_ending": 1, "outer_planes_before_relaxing": "InSb, InSb at 2.3 Å", "on_the_relaxed_bare_face": "each element's outermost atom lies at a depth of 0.0 Å for Sb and 0.9 Å for In", "note": "The lattice lengths are the unstrained crystal's, and the bare levels the strained film's.", "hse06_gap_eV": 0.06, "r2scan_rvv10_gap_without_spin_orbit_coupling_eV": 0.09, "spin_orbit_coupling_included": true, "bare_ionisation_energy_eV": 4.49, "bare_electron_affinity_eV": 4.43}, "fit": "2 cells of InSb(110) on 3 of TiO₂(110), with [001] along [1-10], in 57.6 Å² and 148 atoms; the film is strained by −0.6% and −3.9% in the plane and +1.5% along its normal", "values": {"valence_offset_eV": 3.0, "conduction_offset_eV": -0.31, "work_of_separation_J_per_m2": 0.67, "shortest_distance_across_A": 2.27, "interface_dipole_eV": -0.57, "alignment": "straddling (type I), with the lower conduction edge in InSb and the higher valence edge in InSb"}, "standard_errors": {}, "definitions": {"valence_offset_eV": "The film's valence edge less the substrate's.", "conduction_offset_eV": "The film's conduction edge less the substrate's.", "work_of_separation_J_per_m2": "The energy to part the interface into two relaxed slabs, with the film still strained.", "shortest_distance_across_A": "The shortest distance between an atom of the substrate and one of the film.", "interface_dipole_eV": "How far joining raises the film's levels against the substrate's, from where a common vacuum level puts them."}, "search": ["the learned potential PET-MAD, with D3's dispersion, relaxed 32 placings, and has a work of separation of 0.81 J/m² for this one", "TiO₂ ends, before relaxing and in one cell of its face, in O, Ti₂O₂ at 1.3 Å, O at 2.5 Å", "InSb ends, before relaxing and in one cell of its face, in InSb, InSb at 2.3 Å"], "other_endings": [], "bonding": "shortest distance across 2.27 Å (In–O, the film's atom first); contacts within 1.17 times their covalent radii and 0.7 Å of both atoms' shortest: In–O 3.5 per nm² at 2.27 Å, Sb–Ti 5.2 per nm² at 2.94–3.42 Å", "structure": {"cell_A": [[0.0, 6.488, 0.0], [-8.872, 0.0, 0.0], [0.0, 0.0, 56.0]], "symbols": "O Ti Ti O O O O Ti Ti O O O O Ti Ti O O O O Ti Ti O O O O Ti Ti O O O O Ti Ti O O O O Ti Ti O O O O Ti Ti O O O O Ti Ti O O O O Ti Ti O O O O Ti Ti O O O O Ti Ti O O O O Ti Ti O O O O Ti Ti O O O O Ti Ti O O O O Ti Ti O O O O Ti Ti O O O O Ti Ti O O O In Sb In Sb In Sb In Sb In Sb In Sb In Sb In Sb In Sb In Sb In Sb In Sb In Sb In Sb In Sb In Sb In Sb In Sb In Sb In Sb", "substrate_atoms": 108, "positions_from_the_learned_potential_A": [[-5.9, 6.48, 7.09], [-5.91, 3.24, 8.55], [-4.42, 0.0, 8.16], [-4.43, 2.03, 8.22], [-4.43, 4.46, 8.23], [-5.91, 0.0, 9.63], [-5.91, 3.24, 10.35], [-5.9, 6.49, 11.48], [-4.44, 3.24, 11.7], [-4.44, 5.19, 11.59], [-4.44, 1.3, 11.59], [-5.91, 3.24, 12.88], [-5.91, 0.0, 13.58], [-5.91, 3.24, 14.85], [-4.44, 0.0, 14.85], [-4.44, 1.97, 14.85], [-4.44, 4.51, 14.85], [-5.91, 0.0, 16.12], [-5.91, 3.24, 16.83], [-5.91, 0.0, 18.1], [-4.44, 3.24, 18.1], [-4.44, 5.22, 18.1], [-4.44, 1.27, 18.1], [-5.91, 3.24, 19.37], [-5.91, 0.0, 20.07], [-5.91, 3.29, 21.38], [-4.44, 0.07, 21.2], [-4.44, 1.96, 21.34], [-4.44, 4.53, 21.36], [-5.92, 0.01, 22.59], [-5.89, 3.22, 23.33], [-5.92, 6.47, 24.38], [-4.47, 3.21, 24.69], [-4.44, 5.23, 24.61], [-4.44, 1.25, 24.64], [-5.94, 3.29, 25.9], [-2.95, 6.48, 7.09], [-2.95, 3.24, 8.55], [-1.46, 0.0, 8.16], [-1.47, 2.03, 8.22], [-1.47, 4.46, 8.23], [-2.96, 0.0, 9.63], [-2.96, 3.24, 10.35], [-2.95, 6.49, 11.48], [-1.48, 3.24, 11.7], [-1.48, 5.19, 11.59], [-1.48, 1.3, 11.59], [-2.96, 3.24, 12.88], [-2.96, 0.0, 13.58], [-2.96, 3.24, 14.85], [-1.48, 0.0, 14.85], [-1.48, 1.97, 14.85], [-1.48, 4.51, 14.85], [-2.96, 0.0, 16.12], [-2.96, 3.24, 16.83], [-2.96, 0.0, 18.1], [-1.48, 3.24, 18.1], [-1.48, 5.22, 18.1], [-1.48, 1.27, 18.1], [-2.96, 3.24, 19.37], [-2.96, 0.0, 20.07], [-2.96, 3.29, 21.39], [-1.46, 0.08, 21.28], [-1.48, 1.97, 21.34], [-1.48, 4.53, 21.36], [-2.96, 0.01, 22.58], [-2.98, 3.22, 23.32], [-2.97, 6.46, 24.38], [-1.47, 3.21, 24.66], [-1.51, 5.23, 24.63], [-1.5, 1.22, 24.71], [-2.94, 3.29, 25.9], [-8.86, 6.48, 7.09], [-8.87, 3.24, 8.55], [-7.38, 0.0, 8.16], [-7.39, 2.03, 8.22], [-7.39, 4.46, 8.23], [-8.87, 0.0, 9.63], [-8.87, 3.24, 10.35], [-8.86, 6.49, 11.48], [-7.39, 3.24, 11.7], [-7.39, 5.19, 11.59], [-7.39, 1.3, 11.59], [0.0, 3.24, 12.88], [0.0, 0.0, 13.58], [0.0, 3.24, 14.85], [-7.39, 0.0, 14.85], [-7.39, 1.97, 14.85], [-7.39, 4.51, 14.85], [0.0, 0.0, 16.12], [0.0, 3.24, 16.83], [0.0, 0.0, 18.1], [-7.39, 3.24, 18.1], [-7.39, 5.22, 18.1], [-7.39, 1.27, 18.1], [0.0, 3.24, 19.37], [0.0, 0.0, 20.07], [-0.0, 3.32, 21.35], [-7.42, 0.08, 21.29], [-7.39, 1.97, 21.34], [-7.39, 4.53, 21.36], [-8.87, 0.01, 22.62], [-0.0, 3.21, 23.3], [-0.01, 0.0, 24.52], [-7.45, 3.21, 24.65], [-7.37, 5.23, 24.64], [-7.38, 1.22, 24.71], [-0.01, 3.24, 25.8], [-4.47, 1.54, 48.06], [-2.25, 2.97, 48.91], [-2.24, 4.24, 46.35], [-4.46, 5.94, 46.24], [-4.47, 1.06, 43.94], [-2.25, 2.75, 43.94], [-2.25, 4.31, 41.6], [-4.47, 5.99, 41.6], [-4.47, 1.06, 39.26], [-2.25, 2.75, 39.26], [-2.25, 4.31, 36.91], [-4.47, 5.99, 36.91], [-4.47, 1.06, 34.57], [-2.25, 2.75, 34.57], [-2.25, 4.31, 32.23], [-4.47, 5.99, 32.23], [-4.47, 1.07, 29.92], [-2.23, 2.71, 29.94], [-2.43, 4.43, 27.71], [-4.44, 6.35, 27.44], [-0.03, 1.54, 48.06], [-6.69, 2.97, 48.91], [-6.68, 4.24, 46.35], [-0.02, 5.94, 46.24], [-0.03, 1.06, 43.94], [-6.68, 2.75, 43.94], [-6.68, 4.31, 41.6], [-0.03, 5.99, 41.6], [-0.03, 1.06, 39.26], [-6.68, 2.75, 39.26], [-6.68, 4.31, 36.91], [-0.03, 5.99, 36.91], [-0.03, 1.06, 34.57], [-6.68, 2.75, 34.57], [-6.68, 4.31, 32.23], [-0.03, 5.99, 32.23], [-0.03, 0.97, 29.76], [-6.7, 2.71, 29.94], [-6.47, 4.44, 27.71], [-0.01, 5.89, 27.47]], "relaxed_positions_A": [[-5.9, 6.48, 7.09], [-5.91, 3.24, 8.55], [-4.42, 0.0, 8.16], [-4.43, 2.03, 8.22], [-4.43, 4.46, 8.23], [-5.91, 0.0, 9.63], [-5.91, 3.24, 10.35], [-5.9, 6.49, 11.48], [-4.44, 3.24, 11.7], [-4.44, 5.19, 11.59], [-4.44, 1.3, 11.59], [-5.91, 3.24, 12.88], [-5.91, 0.0, 13.58], [-5.91, 3.24, 14.85], [-4.44, 0.0, 14.85], [-4.44, 1.97, 14.85], [-4.44, 4.51, 14.85], [-5.91, 0.0, 16.12], [-5.91, 3.24, 16.83], [-5.91, 0.0, 18.1], [-4.44, 3.24, 18.1], [-4.44, 5.22, 18.1], [-4.44, 1.27, 18.1], [-5.91, 3.24, 19.37], [-5.91, 0.0, 20.07], [-5.92, 3.27, 21.41], [-4.44, 0.04, 21.21], [-4.43, 1.96, 21.34], [-4.43, 4.53, 21.36], [-5.92, 0.01, 22.6], [-5.9, 3.21, 23.32], [-5.91, 6.47, 24.41], [-4.46, 3.21, 24.72], [-4.44, 5.22, 24.58], [-4.43, 1.26, 24.61], [-5.94, 3.3, 25.89], [-2.95, 6.48, 7.09], [-2.95, 3.24, 8.55], [-1.46, 0.0, 8.16], [-1.47, 2.03, 8.22], [-1.47, 4.46, 8.23], [-2.96, 0.0, 9.63], [-2.96, 3.24, 10.35], [-2.95, 6.49, 11.48], [-1.48, 3.24, 11.7], [-1.48, 5.19, 11.59], [-1.48, 1.3, 11.59], [-2.96, 3.24, 12.88], [-2.96, 0.0, 13.58], [-2.96, 3.24, 14.85], [-1.48, 0.0, 14.85], [-1.48, 1.97, 14.85], [-1.48, 4.51, 14.85], [-2.96, 0.0, 16.12], [-2.96, 3.24, 16.83], [-2.96, 0.0, 18.1], [-1.48, 3.24, 18.1], [-1.48, 5.22, 18.1], [-1.48, 1.27, 18.1], [-2.96, 3.24, 19.37], [-2.96, 0.0, 20.07], [-2.97, 3.27, 21.42], [-1.45, 0.07, 21.32], [-1.48, 1.96, 21.34], [-1.48, 4.52, 21.35], [-2.95, 0.01, 22.6], [-2.96, 3.21, 23.32], [-2.97, 6.47, 24.41], [-1.47, 3.23, 24.67], [-1.51, 5.24, 24.65], [-1.5, 1.22, 24.73], [-2.94, 3.3, 25.89], [-8.86, 6.48, 7.09], [-8.87, 3.24, 8.55], [-7.38, 0.0, 8.16], [-7.39, 2.03, 8.22], [-7.39, 4.46, 8.23], [-8.87, 0.0, 9.63], [-8.87, 3.24, 10.35], [-8.86, 6.49, 11.48], [-7.39, 3.24, 11.7], [-7.39, 5.19, 11.59], [-7.39, 1.3, 11.59], [0.0, 3.24, 12.88], [0.0, 0.0, 13.58], [0.0, 3.24, 14.85], [-7.39, 0.0, 14.85], [-7.39, 1.97, 14.85], [-7.39, 4.51, 14.85], [0.0, 0.0, 16.12], [0.0, 3.24, 16.83], [0.0, 0.0, 18.1], [-7.39, 3.24, 18.1], [-7.39, 5.22, 18.1], [-7.39, 1.27, 18.1], [0.0, 3.24, 19.37], [0.0, 0.0, 20.07], [-0.01, 3.31, 21.36], [-7.43, 0.07, 21.33], [-7.39, 1.96, 21.34], [-7.39, 4.52, 21.35], [-8.87, 0.01, 22.63], [0.0, 3.21, 23.3], [-0.0, 0.02, 24.62], [-7.44, 3.23, 24.66], [-7.37, 5.24, 24.65], [-7.37, 1.22, 24.73], [-0.0, 3.23, 25.8], [-4.46, 1.53, 48.1], [-2.24, 2.95, 48.95], [-2.23, 4.22, 46.4], [-4.45, 5.92, 46.28], [-4.45, 1.05, 43.98], [-2.24, 2.73, 43.98], [-2.24, 4.29, 41.64], [-4.45, 5.97, 41.64], [-4.45, 1.05, 39.3], [-2.24, 2.73, 39.3], [-2.24, 4.29, 36.96], [-4.45, 5.97, 36.96], [-4.45, 1.05, 34.61], [-2.24, 2.73, 34.61], [-2.24, 4.29, 32.27], [-4.45, 5.97, 32.27], [-4.45, 1.05, 29.97], [-2.23, 2.7, 29.96], [-2.41, 4.44, 27.77], [-4.45, 6.32, 27.49], [-0.02, 1.53, 48.1], [-6.67, 2.95, 48.95], [-6.67, 4.22, 46.4], [-0.01, 5.92, 46.28], [-0.02, 1.05, 43.98], [-6.67, 2.73, 43.98], [-6.67, 4.29, 41.64], [-0.02, 5.97, 41.64], [-0.02, 1.05, 39.3], [-6.67, 2.73, 39.3], [-6.67, 4.29, 36.96], [-0.02, 5.97, 36.96], [-0.02, 1.05, 34.61], [-6.67, 2.73, 34.61], [-6.67, 4.29, 32.27], [-0.02, 5.97, 32.27], [-0.02, 0.98, 29.83], [-6.68, 2.7, 29.96], [-6.49, 4.44, 27.78], [-0.01, 5.91, 27.5]], "largest_force_eV_per_A": 0.077}, "notes_on_the_results": {"warnings": ["The slab of TiO₂ carries a field, by which its levels are put 0.17 eV lower at the interface than in its middle. The values are less sure for that.", "Spin–orbit coupling may close or invert InSb's gap, so its edges may be out by a few tenths of an eV.", "The comparison with measurements had no search of the whole zone, and took every spin–orbit shift from r²SCAN, so it doesn't test how the edges of InSb are found here."]}, "run_times": ["structure search with the learned potential PET-MAD and D3 (148 atoms): 311 s on 16 vCPUs (AMD EPYC).", "r²SCAN+rVV10 potentials and edges of a bulk crystal in our DFT code, 2 runs (2 to 6 atoms): 4 to 5 s each on 16 vCPUs (AMD EPYC).", "HSE06 band edges of a bulk crystal in our DFT code, 2 runs (2 to 6 atoms): 6 s each on 16 vCPUs (AMD EPYC).", "r²SCAN+rVV10 relaxation of a slab in our DFT code, 3 runs (40 to 148 atoms): 53 to 499 s each on 16 vCPUs (AMD EPYC).", "r²SCAN+rVV10 single point of a slab in our DFT code, 3 runs (40 to 148 atoms): 33 to 230 s each on 16 vCPUs (AMD EPYC).", "HSE06 band edges of TiO₂, at listed points and over the zone, in our DFT code (6 atoms): 10 s on 16 vCPUs (AMD EPYC).", "HSE06 band edges of InSb, at listed points and over the zone, in our DFT code (2 atoms): 8 s on 16 vCPUs (AMD EPYC).", "HSE06 band edges of InSb over the zone, without and with spin–orbit coupling, each started from r²SCAN, in our DFT code (2 atoms): 74 s on 16 vCPUs (Intel Xeon)."]}